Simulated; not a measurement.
{"material": "F-43m AlP(110) on Pnma SrZnO₂(101)", "family": "junctions of semiconductors and insulators", "design": {"substrate": "SrZnO2", "film": "AlP", "fit": 1}, "method": "One abrupt interface between two stoichiometric slabs in vacuum, at 0 K, with the film strained to the substrate. Indices are on the axes of each space group's standard setting. Each crystal was relaxed beforehand in r²SCAN+rVV10 in VASP. The learned potential PET-MAD ranked its faces and endings, and with D3 chose the arrangement, and but for magnetic metals and some other magnets set the film's thinning and inner displacements and each slab's far face, which DFT holds as they are. r²SCAN+rVV10 in our DFT code (PAW, 480 eV, dipole correction) relaxed up to 6 Å on each side of the interface, and the same atoms of each slab alone, for up to three pairs of endings. The values are those of the pair with the highest work of separation less the cost of its two cuts, which is the potential's less what the bare slabs gain in DFT. Band edges are those of the unstrained bulk crystals in HSE06, plus any spin–orbit shift from r²SCAN in VASP, lined up by the atoms' potentials in each slab's middle, and followed to the interface along any field there.", "check_against_measurements": {"summary": "The valence offsets were compared with published measurements on 103 pairs, whatever face was measured, and the conduction offsets on 40, many of them derived from measured gaps. They were 0.91 and 0.93 eV off (root mean square). Half of the valence offsets were within 0.38 eV, but 19 missed by over 1 eV, and the worst by 3.9 eV. Sorted afterwards, those with a face that is said to be made neutral by a partly filled plane, or with a warning of a field, did no better than predicting no change, and those with a gap of over 6 eV were about 1.2 eV off. The work and the dipole are unchecked. About a fifth of the library was added after this comparison: most of its magnets, ordered alloys and semimetals, every crystal of over 24 atoms, and those with Pr, Nd or a noble gas.", "properties": {"valence offset": {"bar": "missed, with a mean error in a change of 0.92 eV, against a bar of 0.35 and 1.76 for predicting no change", "least_change_taken_as_resolved": "0.95 eV"}, "conduction offset": {"bar": "missed, with a mean error in a change of 0.70 eV, against a bar of 0.35 and 1.42 for predicting no change", "least_change_taken_as_resolved": "0.95 eV"}}}, "known_limit": "Our DFT code often warns that a k-mesh, which is shifted off Γ, lacks the crystal's symmetry. For 107 bulk crystals with that warning, the HSE06 gaps were within 0.1 eV of VASP's. Its effect on the slabs is untested.", "warnings": ["Nothing tests how far the two crystals would react in time, or whether this interface could be grown. Other faces, endings or oxygen contents can give very different values."], "substrate": {"formula": "SrZnO2", "space_group": "Pnma", "lattice_lengths_A": [5.791, 3.333, 11.318], "face": "(101)", "cells_in_the_ending": 1, "outer_planes_before_relaxing": "Zn, SrO₂ at 0.6 Å, ZnO₂ at 1.2 Å, Sr at 1.9 Å", "on_the_relaxed_bare_face": "each element's outermost atom lies at a depth of 0.0 Å for Zn, 0.4 Å for O and 0.6 Å for Sr", "hse06_gap_eV": 3.86, "r2scan_rvv10_gap_without_spin_orbit_coupling_eV": 2.74, "spin_orbit_coupling_included": true, "bare_ionisation_energy_eV": 5.33, "bare_electron_affinity_eV": 1.48}, "film": {"formula": "AlP", "space_group": "F-43m", "lattice_lengths_A": [5.464, 5.464, 5.464], "face": "(110)", "cells_in_the_ending": 1, "outer_planes_before_relaxing": "AlP, AlP at 1.9 Å", "on_the_relaxed_bare_face": "each element's outermost atom lies at a depth of 0.0 Å for P and 0.6 Å for Al", "note": "The lattice lengths are the unstrained crystal's, and the bare levels the strained film's.", "hse06_gap_eV": 2.27, "r2scan_rvv10_gap_without_spin_orbit_coupling_eV": 1.86, "spin_orbit_coupling_included": false, "bare_ionisation_energy_eV": 6.3, "bare_electron_affinity_eV": 4.04}, "fit": "4 cells of AlP(110) on 2 of SrZnO₂(101), with [1-1-2] along [010], in 84.7 Å² and 208 atoms; the film is strained by +4.7% and −4.2% in the plane and +0.6% along its normal", "values": {"valence_offset_eV": 0.85, "conduction_offset_eV": -0.74, "work_of_separation_J_per_m2": 0.96, "shortest_distance_across_A": 1.8, "interface_dipole_eV": 1.82, "alignment": "straddling (type I), with the lower conduction edge in AlP and the higher valence edge in AlP"}, "standard_errors": {}, "definitions": {"valence_offset_eV": "The film's valence edge less the substrate's.", "conduction_offset_eV": "The film's conduction edge less the substrate's.", "work_of_separation_J_per_m2": "The energy to part the interface into two relaxed slabs, with the film still strained.", "shortest_distance_across_A": "The shortest distance between an atom of the substrate and one of the film.", "interface_dipole_eV": "How far joining raises the film's levels against the substrate's, from where a common vacuum level puts them."}, "search": ["the learned potential PET-MAD, with D3's dispersion, relaxed 32 placings of 2 pairs of endings, and has a work of separation of 0.97 J/m² for this one", "SrZnO₂ ends, before relaxing and in one cell of its face, in Zn, SrO₂ at 0.6 Å, ZnO₂ at 1.2 Å, Sr at 1.9 Å", "AlP ends, before relaxing and in one cell of its face, in AlP, AlP at 1.9 Å"], "other_endings": ["in the same DFT with SrZnO₂ ending in Sr, ZnO₂ at 0.7 Å, SrO₂ at 1.3 Å, Zn at 1.9 Å, which ranks 0.24 J/m² behind: valence offset −0.07 eV, conduction offset −1.66 eV, dipole +1.14 eV and work of separation 0.76 J/m², with a bare ionisation energy of 5.09 eV for SrZnO₂ and Al–O nearest across (its joined cell's furthest atom, of O, moved 1.10 Å; less sure, for the start of a reaction or of mixing)"], "bonding": "shortest distance across 1.80 Å (Al–O, the film's atom first); contacts within 1.17 times their covalent radii and 0.7 Å of both atoms' shortest: Al–O 2.4 per nm² at 1.80–1.81 Å, P–Zn 1.2 per nm² at 2.28 Å, P–Sr 2.4 per nm² at 3.08–3.33 Å, Al–Sr 2.4 per nm² at 3.67–3.69 Å", "structure": {"cell_A": [[-6.666, 0.0, 0.0], [-3.333, -12.714, 0.0], [0.0, 0.0, 53.76]], "symbols": "Zn Sr O O O O Zn Sr Sr Zn O O O O Sr Zn Zn Sr O O O O Zn Sr Sr Zn O O O O Sr Zn Zn Sr O O O O Zn Sr Sr Zn O O O O Sr Zn Zn Sr O O O O Zn Sr Sr Zn O O O O Sr Zn Zn Sr O O O O Zn Sr Sr Zn O O O O Sr Zn Zn Sr O O O O Zn Sr Sr Zn O O O O Sr Zn Zn Sr O O O O Zn Sr Sr Zn O O O O Sr Zn Zn Sr O O O O Zn Sr Sr Zn O O O O Sr Zn Al P Al P Al P Al P Al P Al P Al P Al P Al P Al P Al P Al P Al P Al P Al P Al P Al P Al P Al P Al P Al P Al P Al P Al P Al P Al P Al P Al P Al P Al P Al P Al P Al P Al P Al P Al P Al P Al P Al P Al P", "substrate_atoms": 128, "positions_from_the_learned_potential_A": [[-4.17, -5.38, 7.28], [-4.16, -11.98, 7.81], [-4.17, -7.14, 7.84], [-5.83, -4.45, 7.66], [-5.83, -0.96, 8.18], [-5.83, -10.1, 8.16], [-4.17, -8.97, 8.25], [-4.17, -2.81, 8.81], [-5.83, -6.67, 9.62], [-5.83, -0.5, 10.14], [-4.17, -12.15, 10.33], [-4.17, -8.46, 10.31], [-4.17, -4.97, 10.66], [-5.83, -2.3, 10.8], [-5.83, -10.28, 10.9], [-5.83, -4.22, 11.39], [-4.17, -7.97, 12.18], [-4.17, -1.9, 12.71], [-4.17, -9.9, 12.79], [-5.83, -7.21, 12.93], [-5.83, -3.81, 13.31], [-5.83, -0.04, 13.35], [-4.17, -11.7, 13.53], [-4.17, -5.61, 14.06], [-5.83, -9.27, 14.69], [-5.83, -3.17, 15.23], [-4.17, -2.12, 15.41], [-4.17, -11.07, 15.45], [-4.17, -7.66, 15.82], [-5.83, -4.97, 15.96], [-5.83, -0.26, 16.04], [-5.83, -6.91, 16.57], [-4.17, -10.61, 17.34], [-4.17, -4.54, 17.86], [-4.17, -12.54, 17.95], [-5.83, -9.85, 18.09], [-5.83, -6.45, 18.46], [-5.83, -2.68, 18.5], [-4.17, -1.63, 18.68], [-4.17, -8.24, 19.22], [-5.83, -11.91, 19.84], [-5.83, -5.81, 20.38], [-4.17, -4.76, 20.56], [-4.17, -0.99, 20.6], [-4.17, -10.3, 20.98], [-5.83, -7.61, 21.12], [-5.83, -2.9, 21.2], [-5.83, -9.51, 21.72], [-4.17, -0.57, 22.49], [-4.14, -7.25, 23.08], [-4.18, -2.47, 23.08], [-5.86, -12.52, 23.24], [-5.82, -9.11, 23.7], [-5.82, -5.37, 23.54], [-4.16, -4.31, 23.71], [-4.14, -10.86, 24.19], [-5.83, -1.98, 25.1], [-5.84, -8.45, 25.74], [-4.15, -7.38, 25.78], [-4.13, -3.76, 25.6], [-4.44, -0.27, 26.96], [-5.78, -10.08, 26.89], [-5.77, -5.44, 26.17], [-5.76, -12.1, 26.86], [-7.5, -5.38, 7.28], [-7.5, -11.98, 7.81], [-7.5, -7.14, 7.84], [-2.5, -4.45, 7.66], [-2.5, -0.96, 8.18], [-9.16, -10.1, 8.16], [-7.5, -8.97, 8.25], [-0.83, -2.81, 8.81], [-2.5, -6.67, 9.62], [-2.5, -0.5, 10.14], [-7.5, -12.15, 10.33], [-7.5, -8.46, 10.31], [-7.5, -4.97, 10.66], [-2.5, -2.3, 10.8], [-9.17, -10.28, 10.9], [-2.5, -4.22, 11.39], [-7.5, -7.97, 12.18], [-0.83, -1.9, 12.71], [-7.5, -9.9, 12.79], [-2.5, -7.21, 12.93], [-2.5, -3.81, 13.31], [-2.5, -0.04, 13.35], [-7.5, -11.7, 13.53], [-7.5, -5.61, 14.06], [-2.5, -9.27, 14.69], [-2.5, -3.17, 15.23], [-0.83, -2.12, 15.41], [-7.5, -11.07, 15.45], [-7.5, -7.66, 15.82], [-2.5, -4.97, 15.96], [-2.5, -0.26, 16.04], [-2.5, -6.91, 16.57], [-7.5, -10.61, 17.34], [-7.5, -4.54, 17.86], [-7.5, -12.54, 17.95], [-9.17, -9.85, 18.09], [-2.5, -6.45, 18.46], [-2.5, -2.68, 18.5], [-0.83, -1.63, 18.68], [-7.5, -8.24, 19.22], [-9.17, -11.91, 19.84], [-2.5, -5.81, 20.38], [-7.5, -4.76, 20.56], [-0.83, -0.99, 20.6], [-7.5, -10.3, 20.98], [-2.5, -7.61, 21.12], [-2.5, -2.9, 21.2], [-2.5, -9.52, 21.67], [-0.84, -0.58, 22.51], [-7.52, -7.24, 23.07], [-0.83, -2.49, 23.11], [-9.16, -12.52, 23.23], [-2.51, -9.1, 23.53], [-2.47, -5.35, 23.55], [-7.46, -4.32, 23.75], [-7.55, -10.78, 24.17], [-2.47, -2.01, 24.98], [-2.5, -8.54, 26.06], [-7.52, -7.43, 25.69], [-7.47, -3.75, 25.69], [-0.97, -0.19, 25.89], [-9.15, -10.45, 25.88], [-2.46, -5.44, 26.17], [-9.48, -12.01, 26.8], [-8.33, -10.26, 45.91], [-6.26, -9.31, 46.48], [-5.31, -10.02, 44.44], [-3.05, -9.21, 44.35], [-8.63, -10.03, 42.4], [-6.36, -9.23, 42.44], [-5.31, -10.02, 40.48], [-3.05, -9.21, 40.48], [-8.65, -10.02, 38.53], [-6.38, -9.21, 38.53], [-5.31, -10.02, 36.59], [-3.05, -9.21, 36.59], [-8.65, -10.02, 34.65], [-6.38, -9.21, 34.65], [-5.32, -9.99, 32.64], [-3.02, -9.26, 32.64], [-8.64, -10.05, 30.61], [-6.38, -9.2, 30.62], [-5.27, -10.01, 28.62], [-3.0, -9.18, 28.64], [-0.83, -0.72, 45.91], [-8.76, -12.49, 46.48], [-4.48, -0.48, 44.44], [-5.55, -12.39, 44.35], [-1.13, -0.49, 42.4], [-8.86, -12.4, 42.44], [-4.48, -0.48, 40.48], [-5.55, -12.39, 40.48], [-1.15, -0.48, 38.53], [-8.88, -12.39, 38.53], [-4.48, -0.48, 36.59], [-5.55, -12.39, 36.59], [-1.15, -0.48, 34.65], [-8.88, -12.39, 34.65], [-4.47, -0.45, 32.66], [-5.53, -12.36, 32.73], [-1.02, -0.47, 30.86], [-8.79, -12.45, 30.61], [-4.26, -0.73, 28.71], [-5.5, -12.36, 29.09], [-3.33, -3.9, 45.91], [-1.26, -2.95, 46.48], [-6.98, -3.66, 44.44], [-4.71, -2.86, 44.35], [-3.63, -3.67, 42.4], [-1.36, -2.87, 42.44], [-6.98, -3.66, 40.48], [-4.72, -2.86, 40.48], [-3.65, -3.66, 38.53], [-1.38, -2.86, 38.53], [-6.98, -3.66, 36.59], [-4.72, -2.86, 36.59], [-3.65, -3.66, 34.65], [-1.38, -2.86, 34.65], [-6.97, -3.67, 32.75], [-4.73, -2.83, 32.72], [-3.68, -3.64, 30.77], [-1.43, -2.81, 30.85], [-6.69, -3.84, 29.37], [-4.6, -3.11, 28.69], [-5.83, -7.08, 45.91], [-3.76, -6.13, 46.48], [-2.81, -6.84, 44.44], [-7.21, -6.04, 44.35], [-6.13, -6.85, 42.4], [-3.86, -6.05, 42.44], [-2.81, -6.84, 40.48], [-7.22, -6.03, 40.48], [-6.15, -6.84, 38.53], [-3.88, -6.03, 38.53], [-2.81, -6.84, 36.59], [-7.22, -6.03, 36.59], [-6.15, -6.84, 34.65], [-3.88, -6.03, 34.65], [-2.81, -6.89, 32.77], [-7.23, -6.04, 32.71], [-6.17, -6.87, 30.77], [-3.94, -6.0, 30.89], [-2.56, -7.1, 29.44], [-7.22, -6.04, 28.8]], "relaxed_positions_A": [[-4.17, -5.38, 7.28], [-4.16, -11.98, 7.81], [-4.17, -7.14, 7.84], [-5.83, -4.45, 7.66], [-5.83, -0.96, 8.18], [-5.83, -10.1, 8.16], [-4.17, -8.97, 8.25], [-4.17, -2.81, 8.81], [-5.83, -6.67, 9.62], [-5.83, -0.5, 10.14], [-4.17, -12.15, 10.33], [-4.17, -8.46, 10.31], [-4.17, -4.97, 10.66], [-5.83, -2.3, 10.8], [-5.83, -10.28, 10.9], [-5.83, -4.22, 11.39], [-4.17, -7.97, 12.18], [-4.17, -1.9, 12.71], [-4.17, -9.9, 12.79], [-5.83, -7.21, 12.93], [-5.83, -3.81, 13.31], [-5.83, -0.04, 13.35], [-4.17, -11.7, 13.53], [-4.17, -5.61, 14.06], [-5.83, -9.27, 14.69], [-5.83, -3.17, 15.23], [-4.17, -2.12, 15.41], [-4.17, -11.07, 15.45], [-4.17, -7.66, 15.82], [-5.83, -4.97, 15.96], [-5.83, -0.26, 16.04], [-5.83, -6.91, 16.57], [-4.17, -10.61, 17.34], [-4.17, -4.54, 17.86], [-4.17, -12.54, 17.95], [-5.83, -9.85, 18.09], [-5.83, -6.45, 18.46], [-5.83, -2.68, 18.5], [-4.17, -1.63, 18.68], [-4.17, -8.24, 19.22], [-5.83, -11.91, 19.84], [-5.83, -5.81, 20.38], [-4.17, -4.76, 20.56], [-4.17, -0.99, 20.6], [-4.17, -10.3, 20.98], [-5.83, -7.61, 21.12], [-5.83, -2.9, 21.2], [-5.83, -9.51, 21.73], [-4.18, -0.57, 22.49], [-4.15, -7.21, 23.06], [-4.17, -2.46, 23.09], [-5.86, -12.52, 23.24], [-5.82, -9.11, 23.7], [-5.82, -5.35, 23.54], [-4.16, -4.29, 23.73], [-4.14, -10.87, 24.19], [-5.83, -1.93, 25.12], [-5.84, -8.45, 25.72], [-4.14, -7.36, 25.73], [-4.12, -3.75, 25.61], [-4.48, -0.25, 26.97], [-5.79, -10.06, 26.9], [-5.77, -5.43, 26.16], [-5.8, -12.08, 26.85], [-7.5, -5.38, 7.28], [-7.5, -11.98, 7.81], [-7.5, -7.14, 7.84], [-2.5, -4.45, 7.66], [-2.5, -0.96, 8.18], [-9.16, -10.1, 8.16], [-7.5, -8.97, 8.25], [-0.83, -2.81, 8.81], [-2.5, -6.67, 9.62], [-2.5, -0.5, 10.14], [-7.5, -12.15, 10.33], [-7.5, -8.46, 10.31], [-7.5, -4.97, 10.66], [-2.5, -2.3, 10.8], [-9.17, -10.28, 10.9], [-2.5, -4.22, 11.39], [-7.5, -7.97, 12.18], [-0.83, -1.9, 12.71], [-7.5, -9.9, 12.79], [-2.5, -7.21, 12.93], [-2.5, -3.81, 13.31], [-2.5, -0.04, 13.35], [-7.5, -11.7, 13.53], [-7.5, -5.61, 14.06], [-2.5, -9.27, 14.69], [-2.5, -3.17, 15.23], [-0.83, -2.12, 15.41], [-7.5, -11.07, 15.45], [-7.5, -7.66, 15.82], [-2.5, -4.97, 15.96], [-2.5, -0.26, 16.04], [-2.5, -6.91, 16.57], [-7.5, -10.61, 17.34], [-7.5, -4.54, 17.86], [-7.5, -12.54, 17.95], [-9.17, -9.85, 18.09], [-2.5, -6.45, 18.46], [-2.5, -2.68, 18.5], [-0.83, -1.63, 18.68], [-7.5, -8.24, 19.22], [-9.17, -11.91, 19.84], [-2.5, -5.81, 20.38], [-7.5, -4.76, 20.56], [-0.83, -0.99, 20.6], [-7.5, -10.3, 20.98], [-2.5, -7.61, 21.12], [-2.5, -2.9, 21.2], [-2.51, -9.51, 21.68], [-0.84, -0.58, 22.51], [-7.5, -7.2, 23.04], [-0.83, -2.47, 23.11], [-9.16, -12.51, 23.22], [-2.5, -9.06, 23.55], [-2.47, -5.33, 23.55], [-7.46, -4.29, 23.76], [-7.55, -10.79, 24.14], [-2.46, -1.99, 25.0], [-2.49, -8.52, 25.77], [-7.51, -7.39, 25.63], [-7.46, -3.73, 25.7], [-0.97, -0.13, 25.89], [-9.12, -10.43, 25.86], [-2.45, -5.43, 26.16], [-9.51, -11.92, 26.87], [-8.32, -10.3, 45.94], [-6.25, -9.35, 46.51], [-5.3, -10.06, 44.47], [-3.04, -9.25, 44.38], [-8.62, -10.06, 42.43], [-6.35, -9.26, 42.47], [-5.31, -10.06, 40.51], [-3.04, -9.25, 40.51], [-8.64, -10.06, 38.56], [-6.38, -9.25, 38.56], [-5.31, -10.06, 36.62], [-3.04, -9.25, 36.62], [-8.64, -10.06, 34.68], [-6.38, -9.25, 34.68], [-5.32, -10.03, 32.67], [-3.03, -9.3, 32.69], [-8.66, -10.09, 30.67], [-6.4, -9.24, 30.65], [-5.3, -10.02, 28.64], [-3.0, -9.3, 28.68], [-0.82, -0.76, 45.94], [-8.75, -12.53, 46.51], [-4.47, -0.52, 44.47], [-5.54, -12.43, 44.38], [-1.12, -0.53, 42.43], [-8.85, -12.44, 42.47], [-4.47, -0.52, 40.51], [-5.54, -12.43, 40.51], [-1.14, -0.52, 38.56], [-8.87, -12.43, 38.56], [-4.47, -0.52, 36.62], [-5.54, -12.43, 36.62], [-1.14, -0.52, 34.68], [-8.87, -12.43, 34.68], [-4.45, -0.49, 32.69], [-5.52, -12.4, 32.75], [-1.02, -0.5, 30.88], [-8.78, -12.49, 30.64], [-4.27, -0.74, 28.7], [-5.5, -12.39, 29.09], [-3.32, -3.94, 45.94], [-1.25, -2.99, 46.51], [-6.97, -3.7, 44.47], [-4.71, -2.9, 44.38], [-3.62, -3.71, 42.43], [-1.35, -2.91, 42.47], [-6.97, -3.7, 40.51], [-4.71, -2.89, 40.51], [-3.64, -3.7, 38.56], [-1.38, -2.89, 38.56], [-6.97, -3.7, 36.62], [-4.71, -2.89, 36.62], [-3.64, -3.7, 34.68], [-1.38, -2.89, 34.68], [-6.97, -3.71, 32.77], [-4.72, -2.88, 32.74], [-3.68, -3.69, 30.77], [-1.43, -2.85, 30.86], [-6.71, -3.87, 29.35], [-4.62, -3.13, 28.7], [-5.82, -7.12, 45.94], [-3.75, -6.17, 46.51], [-2.8, -6.88, 44.47], [-7.21, -6.07, 44.38], [-6.12, -6.89, 42.43], [-3.85, -6.09, 42.47], [-2.81, -6.88, 40.51], [-7.21, -6.07, 40.51], [-6.14, -6.88, 38.56], [-3.88, -6.07, 38.56], [-2.81, -6.88, 36.62], [-7.21, -6.07, 36.62], [-6.14, -6.88, 34.68], [-3.88, -6.07, 34.68], [-2.8, -6.93, 32.78], [-7.22, -6.08, 32.74], [-6.17, -6.91, 30.78], [-3.92, -6.06, 30.86], [-2.54, -7.19, 29.4], [-7.21, -6.09, 28.81]], "largest_force_eV_per_A": 0.049}, "run_times": ["structure search with the learned potential PET-MAD and D3 (208 atoms): 598 s on 16 vCPUs (AMD EPYC).", "r²SCAN+rVV10 potentials and edges of a bulk crystal in our DFT code, 2 runs (2 to 16 atoms): 10 to 12 s each on 16 vCPUs (AMD EPYC, Intel Xeon).", "HSE06 band edges of a bulk crystal in our DFT code, 2 runs (2 to 16 atoms): 4 to 8 s each on 16 vCPUs (AMD EPYC).", "r²SCAN+rVV10 relaxation of a slab in our DFT code, 5 runs (80 to 208 atoms): 44 to 1,539 s each on 16 vCPUs (Intel Xeon).", "r²SCAN+rVV10 single point of a slab in our DFT code, 5 runs (80 to 208 atoms): 38 to 363 s each on 16 vCPUs (Intel Xeon)."]}